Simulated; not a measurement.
{"formula": "Fr2Te5", "space_group": "C2/m", "property": "electric field gradients and quadrupole couplings", "method": {"name": "r²SCAN+rVV10", "program": "dft", "known_error": "In our tests on 74 crystals, 83 quadrupole couplings of various elements lay typically 10% from the measured ones, and within 25% four times in five, though small ones can be far off."}, "notes": ["The gradients are for atoms at rest. Vzz is the tensor's principal value of largest size. A site's number counts its element's sites in the structure's order.", "Spin–orbit coupling is left out, which can move the gradients at and beside Te. In our tests it moved some heavy elements' by next to nothing, and Bi's in Bi₂Se₃ by over half.", "We haven't compared a gradient at Fr with measurement, so the known error doesn't cover it.", "The remaining notes are on the crystal's structure and ground state.", "Nearly all the compounds of Fr from which the hull is built are copies of like elements' compounds, so a missing competing phase is likelier than usual.", "Without spin–orbit coupling, a narrow gap in r²SCAN+rVV10 of a compound of Sb, Te, Hg or Tl can be too wide as well as too narrow."], "caution": "Some of these results are doubtful; see the notes after them.", "structure": {"cell": {"a": 12.401, "b": 9.539, "c": 5.803, "beta": 118.25}, "sites": [["Fr", "4i", 0.3226, 0, 0.6395], ["Te", "2a", 0, 0, 0], ["Te", "8j", 0.0898, 0.2268, 0.7602]], "relaxed_in": "r²SCAN+rVV10", "starting_structure": "a guess, made by putting other elements into another crystal's structure, with its cell estimated from like compounds, by learned potentials and a fit to DFT's volumes"}, "values": {"sites": {"Fr": {"Vzz_1e21_V_per_m2": -9.7, "asymmetry": 0.14, "Vzz_axis": "along a"}, "Te1": {"Vzz_1e21_V_per_m2": -91.6, "asymmetry": 0.06}, "Te2": {"Vzz_1e21_V_per_m2": 63.4, "asymmetry": 0.98}}}, "ground_state": {"method": "r²SCAN+rVV10", "program": "dft", "energy_above_hull_meV_per_atom": 0, "magnetic_order": "none"}, "notes_on_the_results": {"notes": ["Where the asymmetry is near 1, Vzz's sign and axis say little."]}, "run_times": {"this_property": ["r²SCAN+rVV10 single point with electric field gradients (7 atoms, 147 k-points): 41 s on 4 vCPUs (Intel Xeon)."]}}